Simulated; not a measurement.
{"material": "Pm-3m TmIn₃(110) on Pnma LaCrO₃(100)", "family": "metals on semiconductors and insulators", "design": {"substrate": "LaCrO3", "film": "TmIn3", "fit": 1}, "method": "One abrupt interface between two stoichiometric slabs in vacuum, at 0 K, with the film strained to the substrate. Indices are on the axes of each space group's standard setting. Each crystal was relaxed beforehand in r²SCAN+rVV10 in VASP. The learned potential PET-MAD ranked its faces and endings, and with D3 chose the arrangement, and but for magnetic metals and some other magnets set the film's thinning and inner displacements and each slab's far face, which DFT holds as they are. r²SCAN+rVV10 in our DFT code (PAW, 480 eV, dipole correction) relaxed up to 6 Å on each side of the interface, and the same atoms of each slab alone, for up to three pairs of endings. The values are those of the pair with the highest work of separation less the cost of its two cuts, which is the potential's less what the bare slabs gain in DFT. Band edges are those of the unstrained bulk crystals in HSE06, plus any spin–orbit shift from r²SCAN in VASP, lined up by the atoms' potentials in each slab's middle, and followed to the interface along any field there.", "check_against_measurements": {"summary": "The barriers were compared with published measurements on 249 pairs, whatever face was measured and with a pair's two barriers related by its measured gap, and were 0.45 eV off for electrons and 0.53 for holes (root mean square), with the largest misses on wide gaps. Their differences between two substrates under one metal beat predicting none, though for electrons only narrowly without the gaps of over 5 eV, but those between two metals on one substrate didn't: they were 0.44 eV off against 0.38, though 70% of those measured at 0.2 eV or more had the right sign. The works were compared with those of 62 pairs, mostly from liquid drops on ceramics or glass and then raised by 28% (the median by which the solid metals' calculated surface energies exceed their liquids' measured surface tensions), and were 0.76 J/m² too high on average, most of all on nitrides, SiC and diamond, and their differences were worse than predicting none (1.04 against 0.54 J/m²). The dipole is unchecked. Where two metals' barriers were calculated to differ by 0.65 eV or more, the measured difference was typically a third of that, so a ranking of metals is the calculation's, and may not hold in real contacts. The 25 electron barriers that were calculated at 0.6 eV or less, with 1.5 eV or more for holes, were 0.5 eV too low on average. About a fifth of the library was added after this comparison: most of its magnets, ordered alloys and semimetals, every crystal of over 24 atoms, and those with Pr, Nd or a noble gas. Eleven electron barriers with those metals, seven of them Cr's, were then 0.77 eV off, or 0.43 without Cr on BN, which was 2.2 eV too low. Three more were stopped unfinished.", "properties": {"electron barrier": {"bar": "missed, with an error in a change of substrate of 0.63 eV, against a bar of 0.40 and 1.31 for predicting no change", "least_change_taken_as_resolved": "0.65 eV"}, "hole barrier": {"bar": "missed, with an error in a change of substrate of 0.80 eV, against a bar of 0.40 and 1.71 for predicting no change", "least_change_taken_as_resolved": "0.8 eV"}}, "failed": {"a barrier's change between two metals on one substrate": "an error of 0.44 eV, against a bar of 0.40 and 0.38 for predicting no change", "work of separation": "an error in a change of 1.04 J/m², against a bar of 0.45 and 0.54 for predicting no change"}}, "known_limit": "Against measurements of liquid metals on crystals with a gap, this method's works of separation did worse than predicting no change. They are those of ideal, clean faces, and can be many times the measured ones, above all on diamond, SiC and nitrides. Where our DFT code holds a lanthanide's 4f shell in the core, it uses pslibrary's PAW files with an added f projector. That projector was set by agreement with VASP, so a repeat in VASP isn't wholly independent.", "warnings": ["HSE06 can miss a magnet's gap by over 1 eV. It makes those of iron(III)'s and chromium(III)'s oxides too wide, and those of manganese(II)'s compounds too narrow.", "The 4f electrons of Tm are held in the core, as for a trivalent atom, by pslibrary's PAW files with an added f projector that was set by agreement with VASP.", "Nothing tests how far the two crystals would react in time, or whether this interface could be grown. Other faces, endings or oxygen contents can give very different values."], "caution": "Some of these results are doubtful; see the notes after them.", "substrate": {"formula": "LaCrO3", "space_group": "Pnma", "lattice_lengths_A": [5.47, 7.74, 5.513], "face": "(100)", "cells_in_the_ending": 1, "outer_planes_before_relaxing": "O₂, La₂Cr₂O₂ at 1.2 Å, O₄ at 2.6 Å (the cut goes through a plane of O₄, and leaves it partly filled, with O₂)", "on_the_relaxed_bare_face": "each element's outermost atom lies at a depth of 0.0 Å for O, 0.9 Å for La and 1.0 Å for Cr", "space_group_note": "The group is that without the spins. The cell was relaxed in a magnetic order of lower symmetry.", "hse06_gap_eV": 4.41, "r2scan_rvv10_gap_without_spin_orbit_coupling_eV": 2.45, "spin_orbit_coupling_included": false, "bare_ionisation_energy_eV": 6.35, "bare_electron_affinity_eV": 1.94}, "film": {"formula": "TmIn3", "space_group": "Pm-3m", "lattice_lengths_A": [4.554, 4.554, 4.554], "face": "(110)", "cells_in_the_ending": 1, "outer_planes_before_relaxing": "TmIn, In₂ at 1.6 Å", "on_the_relaxed_bare_face": "each element's outermost atom lies at a depth of 0.0 Å for In and 0.3 Å for Tm", "note": "The lattice lengths are the unstrained crystal's, and the bare levels the strained film's.", "bare_work_function_eV": 3.51}, "fit": "3 cells of TmIn₃(110) on 2 of LaCrO₃(100), with [1-11] along [010], in 85.3 Å² and 188 atoms; the film is strained by −1.2% and −1.9% in the plane and +1.4% along its normal", "values": {"electron_barrier_eV": 1.51, "hole_barrier_eV": 2.9, "work_of_separation_J_per_m2": 1.83, "shortest_distance_across_A": 2.1, "interface_dipole_eV": 0.06}, "standard_errors": {}, "definitions": {"electron_barrier_eV": "The substrate's conduction edge less the Fermi level.", "hole_barrier_eV": "The Fermi level less the substrate's valence edge.", "work_of_separation_J_per_m2": "The energy to part the interface into two relaxed slabs, with the film still strained.", "shortest_distance_across_A": "The shortest distance between an atom of the substrate and one of the film.", "interface_dipole_eV": "How far joining raises the film's levels against the substrate's, from where a common vacuum level puts them."}, "search": ["the learned potential PET-MAD, with D3's dispersion, relaxed 48 placings of 4 pairs of endings, and has a work of separation of 1.69 J/m² for this one", "LaCrO₃ ends, before relaxing and in one cell of its face, in O₂, La₂Cr₂O₂ at 1.2 Å, O₄ at 2.6 Å (the cut goes through a plane of O₄, and leaves it partly filled, with O₂)", "TmIn₃ ends, before relaxing and in one cell of its face, in TmIn, In₂ at 1.6 Å", "the potential has no spin, and was given Ga in place of Cr and Y in place of Tm"], "other_endings": ["in the same DFT with LaCrO₃ ending in O₂, La₂Cr₂O₂ at 1.5 Å, O₄ at 2.9 Å (the cut goes through a plane of O₄, and leaves it partly filled, with O₂), which ranks 0.16 J/m² behind: electron barrier 1.41 eV, hole barrier 3.00 eV, dipole +0.05 eV and work of separation 1.69 J/m², with a bare ionisation energy of 6.46 eV for LaCrO₃ and Tm–O nearest across (its joined cell's furthest atom, of O, moved 2.38 Å; less sure, for a rearranged joined cell and the start of a reaction or of mixing)", "in the same DFT with TmIn₃ ending in In₂, TmIn at 1.6 Å, which ranks 0.86 J/m² behind: electron barrier 1.79 eV, hole barrier 2.62 eV, dipole +0.32 eV and work of separation 0.97 J/m², with a bare work function of 4.05 eV for TmIn₃ and In–O nearest across (its joined cell's furthest atom, of O, moved 0.42 Å)"], "bonding": "shortest distance across 2.10 Å (Tm–O, the film's atom first); contacts within 1.17 times their covalent radii and 0.7 Å of both atoms' shortest: Tm–O 9.4 per nm² at 2.10–2.28 Å, In–O 1.2 per nm² at 2.32 Å, Tm–Cr 1.2 per nm² at 2.92 Å, In–Cr 1.2 per nm² at 3.16 Å, In–La 2.3 per nm² at 3.66–3.93 Å", "magnetism": ["bulk LaCrO₃ is antiferromagnetic, with 2.7 µB on Cr, which came lowest from 4 collinear starts in VASP's r²SCAN before it was relaxed, by 28 meV for each magnetic atom; longer and non-collinear orders weren't tried, and the real crystal's may differ", "in our DFT code's spheres, which differ from VASP's, its magnetic atoms nearest the interface have 2.5 to 2.7 µB on Cr, against 2.2 µB on Cr at the bare face; inside the slab they have 2.3 µB on Cr", "LaCrO₃'s cells are counted as magnetic ones, and its slab's moments needn't cancel", "LaCrO₃'s edges leave out spin–orbit coupling", "with spins started as in the bulk, the joined cell has 0.8 µB, and its parts 0.0"], "moments_of_the_structures_atoms_bohr_magnetons": [-0.04, 0.04, -0.0, 0.0, 2.24, -2.24, 0.0, -0.0, -0.01, 0.0, -0.0, -0.0, 0.0, 0.0, -2.3, 2.3, -0.0, 0.0, 0.0, -0.0, -0.01, 0.01, -0.0, -0.0, 2.32, -2.32, 0.0, -0.0, -0.0, 0.0, 0.0, -0.0, -0.0, 0.0, -2.32, 2.32, 0.0, 0.0, 0.0, -0.0, -0.0, 0.0, 0.0, -0.0, 2.31, -2.31, -0.0, -0.0, 0.0, 0.0, -0.0, -0.0, -0.0, -0.0, -2.25, 2.27, -0.0, 0.0, -0.0, 0.02, -0.0, 0.01, 0.01, 0.0, 2.58, -2.48, -0.0, 0.0, 0.0, -0.0, -0.04, 0.04, -0.0, 0.0, 2.24, -2.24, 0.0, -0.0, -0.01, 0.0, -0.0, -0.0, 0.0, 0.0, -2.3, 2.3, -0.0, 0.0, 0.0, -0.0, -0.01, 0.01, -0.0, -0.0, 2.32, -2.32, 0.0, -0.0, -0.0, 0.0, 0.0, -0.0, -0.0, 0.0, -2.32, 2.32, 0.0, -0.0, 0.0, -0.0, -0.0, 0.0, -0.0, -0.0, 2.31, -2.31, -0.0, 0.0, -0.0, -0.0, 0.0, -0.0, -0.0, 0.0, -2.29, 2.29, 0.0, 0.0, 0.01, -0.0, 0.01, 0.0, 0.01, 0.01, 2.68, -2.64, -0.0, 0.01, -0.01, 0.02, 0.0, -0.0, 0.0, 0.0, 0.0, -0.0, 0.0, -0.0, 0.0, -0.0, 0.01, 0.01, 0.0, -0.0, 0.01, 0.02, -0.0, 0.0, 0.0, -0.0, -0.0, 0.0, 0.0, 0.0, 0.01, 0.0, -0.01, 0.0, 0.01, -0.0, -0.0, -0.01, -0.0, -0.0, -0.0, -0.0, -0.0, 0.0, -0.01, 0.0, -0.0, 0.0, -0.0, -0.01, -0.0, -0.01, 0.01, 0.0], "structure": {"cell_A": [[0.0, 7.74, 0.0], [-11.026, 0.0, 0.0], [0.0, 0.0, 46.08]], "symbols": "O O La O Cr Cr O La O O O O La O Cr Cr O La O O O O La O Cr Cr O La O O O O La O Cr Cr O La O O O O La O Cr Cr O La O O O O La O Cr Cr O La O O O O La O Cr Cr O La O O O O La O Cr Cr O La O O O O La O Cr Cr O La O O O O La O Cr Cr O La O O O O La O Cr Cr O La O O O O La O Cr Cr O La O O O O La O Cr Cr O La O O O O La O Cr Cr O La O O In In Tm In In In Tm In In In Tm In In In Tm In In In Tm In In In Tm In In In Tm In In In Tm In In In Tm In In In Tm In In In Tm In In In Tm In", "substrate_atoms": 140, "positions_from_the_learned_potential_A": [[-1.73, 0.08, 7.03], [-1.73, 3.79, 7.03], [-2.6, 5.81, 7.89], [-5.1, 1.94, 7.87], [-5.65, 3.8, 8.07], [-5.65, 0.08, 8.07], [-0.14, 5.8, 8.05], [-2.7, 1.94, 8.09], [-3.98, 7.53, 9.14], [-3.98, 4.08, 9.15], [-1.17, 0.26, 9.66], [-1.17, 3.6, 9.66], [-5.42, 5.8, 10.6], [-3.11, 1.93, 10.75], [-2.75, 3.86, 10.75], [-2.75, 0.01, 10.75], [-2.4, 5.8, 10.73], [-11.03, 1.93, 10.94], [-4.25, 7.45, 12.01], [-4.25, 4.16, 12.01], [-1.51, 0.29, 12.29], [-1.51, 3.58, 12.29], [-2.78, 5.8, 13.41], [-5.13, 1.94, 13.48], [-5.51, 3.87, 13.53], [-5.51, 0.0, 13.53], [-0.38, 5.8, 13.57], [-2.73, 1.94, 13.64], [-4.0, 7.45, 14.76], [-4.0, 4.16, 14.76], [-1.25, 0.29, 15.02], [-1.25, 3.58, 15.02], [-5.49, 5.8, 16.15], [-3.14, 1.94, 16.22], [-2.76, 3.87, 16.26], [-2.76, 0.0, 16.26], [-2.37, 5.8, 16.3], [-0.03, 1.94, 16.37], [-4.27, 7.45, 17.5], [-4.27, 4.16, 17.5], [-1.51, 0.29, 17.76], [-1.51, 3.58, 17.76], [-2.78, 5.8, 18.88], [-5.13, 1.94, 18.95], [-5.51, 3.87, 19.0], [-5.51, 0.0, 19.0], [-0.38, 5.8, 19.04], [-2.73, 1.94, 19.11], [-4.07, 7.48, 20.34], [-4.01, 4.15, 20.25], [-1.26, 0.21, 20.52], [-1.24, 3.64, 20.52], [-5.43, 5.8, 21.63], [-2.99, 1.92, 21.73], [-2.76, 3.87, 21.72], [-2.75, 7.74, 21.77], [-2.58, 5.82, 21.88], [-11.01, 1.92, 21.79], [-4.22, 0.04, 23.23], [-4.27, 3.86, 22.97], [-1.47, 0.08, 23.32], [-1.55, 3.8, 23.28], [-2.8, 5.82, 24.43], [-5.74, 2.06, 24.85], [-5.4, 3.91, 24.47], [-5.54, 7.72, 24.81], [-1.04, 6.84, 25.79], [-2.78, 1.94, 24.35], [-3.8, 0.48, 25.93], [-3.92, 3.69, 25.72], [-7.24, 0.08, 7.03], [-7.25, 3.79, 7.03], [-8.11, 5.81, 7.89], [-10.61, 1.94, 7.87], [-0.14, 3.8, 8.07], [-0.14, 0.08, 8.07], [-5.66, 5.8, 8.05], [-8.21, 1.94, 8.09], [-9.49, 7.53, 9.14], [-9.49, 4.08, 9.15], [-6.68, 0.26, 9.66], [-6.68, 3.6, 9.66], [-10.94, 5.8, 10.6], [-8.62, 1.93, 10.75], [-8.27, 3.86, 10.75], [-8.27, 0.01, 10.75], [-7.92, 5.8, 10.73], [-5.51, 1.93, 10.94], [-9.76, 7.45, 12.01], [-9.76, 4.16, 12.01], [-7.02, 0.29, 12.29], [-7.02, 3.58, 12.29], [-8.3, 5.8, 13.41], [-10.64, 1.94, 13.48], [0.0, 3.87, 13.53], [0.0, 0.0, 13.53], [-5.9, 5.8, 13.57], [-8.24, 1.94, 13.64], [-9.52, 7.45, 14.76], [-9.52, 4.16, 14.76], [-6.76, 0.29, 15.02], [-6.76, 3.58, 15.02], [-11.0, 5.8, 16.15], [-8.65, 1.94, 16.22], [-8.27, 3.87, 16.26], [-8.27, 0.0, 16.26], [-7.89, 5.8, 16.3], [-5.54, 1.94, 16.37], [-9.78, 7.45, 17.5], [-9.78, 4.16, 17.5], [-7.02, 0.29, 17.76], [-7.02, 3.58, 17.76], [-8.3, 5.8, 18.88], [-10.64, 1.94, 18.95], [0.0, 3.87, 19.0], [0.0, 0.0, 19.0], [-5.9, 5.8, 19.04], [-8.24, 1.94, 19.11], [-9.55, 7.5, 20.28], [-9.53, 4.11, 20.26], [-6.78, 0.29, 20.52], [-6.75, 3.57, 20.54], [-0.02, 5.79, 21.58], [-8.61, 1.93, 21.83], [-8.27, 3.88, 21.74], [-8.28, 7.74, 21.76], [-7.85, 5.81, 21.7], [-5.59, 1.87, 21.9], [-9.84, 7.34, 22.97], [-9.8, 4.19, 22.97], [-7.02, 0.24, 23.33], [-7.02, 3.7, 23.31], [-8.08, 5.83, 24.21], [-10.72, 1.93, 24.32], [-0.01, 3.87, 24.54], [-10.93, 0.04, 24.55], [-5.5, 5.79, 24.42], [-8.28, 2.06, 24.7], [-9.41, 7.28, 25.61], [-8.83, 4.2, 25.67], [-10.43, 7.47, 39.05], [-8.52, 2.41, 39.05], [-7.64, 7.52, 37.31], [-9.48, 4.94, 37.59], [-8.53, 2.4, 35.77], [-10.42, 7.49, 35.77], [-9.47, 4.94, 34.08], [-7.64, 7.52, 34.08], [-10.36, 7.48, 32.41], [-8.54, 2.36, 32.4], [-7.65, 7.48, 30.73], [-9.38, 4.87, 30.55], [-8.59, 2.31, 28.57], [-10.42, 7.59, 29.19], [-10.24, 5.54, 26.76], [-7.29, 7.46, 27.36], [-3.08, 2.31, 39.05], [-1.17, 4.99, 39.05], [-0.29, 2.36, 37.31], [-2.13, 7.52, 37.59], [-1.18, 4.98, 35.77], [-3.07, 2.33, 35.77], [-2.12, 7.52, 34.08], [-0.29, 2.36, 34.08], [-3.07, 2.35, 32.43], [-1.17, 4.95, 32.41], [-0.23, 2.36, 30.86], [-2.12, 7.51, 30.82], [-1.2, 4.95, 29.2], [-3.01, 2.43, 29.31], [-2.24, 7.61, 27.5], [-0.58, 2.53, 27.39], [-6.76, 4.89, 39.05], [-4.85, 7.57, 39.05], [-3.96, 4.94, 37.31], [-5.8, 2.36, 37.59], [-4.86, 7.56, 35.77], [-6.74, 4.91, 35.77], [-5.8, 2.36, 34.08], [-3.96, 4.94, 34.08], [-6.77, 4.93, 32.39], [-4.92, 7.55, 32.45], [-4.02, 4.95, 30.9], [-5.93, 2.42, 30.67], [-4.87, 7.58, 29.34], [-6.8, 4.77, 28.62], [-5.11, 2.06, 27.03], [-3.93, 5.03, 27.67]], "relaxed_positions_A": [[-1.73, 0.08, 7.03], [-1.73, 3.79, 7.03], [-2.6, 5.81, 7.89], [-5.1, 1.94, 7.87], [-5.65, 3.8, 8.07], [-5.65, 0.08, 8.07], [-0.14, 5.8, 8.05], [-2.7, 1.94, 8.09], [-3.98, 7.53, 9.14], [-3.98, 4.08, 9.15], [-1.17, 0.26, 9.66], [-1.17, 3.6, 9.66], [-5.42, 5.8, 10.6], [-3.11, 1.93, 10.75], [-2.75, 3.86, 10.75], [-2.75, 0.01, 10.75], [-2.4, 5.8, 10.73], [-11.03, 1.93, 10.94], [-4.25, 7.45, 12.01], [-4.25, 4.16, 12.01], [-1.51, 0.29, 12.29], [-1.51, 3.58, 12.29], [-2.78, 5.8, 13.41], [-5.13, 1.94, 13.48], [-5.51, 3.87, 13.53], [-5.51, 0.0, 13.53], [-0.38, 5.8, 13.57], [-2.73, 1.94, 13.64], [-4.0, 7.45, 14.76], [-4.0, 4.16, 14.76], [-1.25, 0.29, 15.02], [-1.25, 3.58, 15.02], [-5.49, 5.8, 16.15], [-3.14, 1.94, 16.22], [-2.76, 3.87, 16.26], [-2.76, 0.0, 16.26], [-2.37, 5.8, 16.3], [-0.03, 1.94, 16.37], [-4.27, 7.45, 17.5], [-4.27, 4.16, 17.5], [-1.51, 0.29, 17.76], [-1.51, 3.58, 17.76], [-2.78, 5.8, 18.88], [-5.13, 1.94, 18.95], [-5.51, 3.87, 19.0], [-5.51, 0.0, 19.0], [-0.38, 5.8, 19.04], [-2.73, 1.94, 19.11], [-4.01, 7.49, 20.22], [-3.97, 4.12, 20.19], [-1.25, 0.25, 20.5], [-1.22, 3.62, 20.52], [-5.44, 5.82, 21.62], [-3.05, 1.94, 21.75], [-2.78, 3.89, 21.72], [-2.77, 7.73, 21.73], [-2.52, 5.81, 21.74], [-11.02, 1.9, 21.83], [-4.28, -0.13, 23.0], [-4.32, 4.02, 22.89], [-1.58, 0.06, 23.28], [-1.62, 3.83, 23.34], [-2.89, 5.8, 24.36], [-5.48, 1.96, 24.54], [-5.58, 3.9, 24.5], [-5.57, 7.76, 24.58], [-1.22, 6.92, 25.91], [-2.79, 1.96, 24.31], [-3.92, 0.41, 25.85], [-4.02, 3.73, 25.72], [-7.24, 0.08, 7.03], [-7.25, 3.79, 7.03], [-8.11, 5.81, 7.89], [-10.61, 1.94, 7.87], [-0.14, 3.8, 8.07], [-0.14, 0.08, 8.07], [-5.66, 5.8, 8.05], [-8.21, 1.94, 8.09], [-9.49, 7.53, 9.14], [-9.49, 4.08, 9.15], [-6.68, 0.26, 9.66], [-6.68, 3.6, 9.66], [-10.94, 5.8, 10.6], [-8.62, 1.93, 10.75], [-8.27, 3.86, 10.75], [-8.27, 0.01, 10.75], [-7.92, 5.8, 10.73], [-5.51, 1.93, 10.94], [-9.76, 7.45, 12.01], [-9.76, 4.16, 12.01], [-7.02, 0.29, 12.29], [-7.02, 3.58, 12.29], [-8.3, 5.8, 13.41], [-10.64, 1.94, 13.48], [0.0, 3.87, 13.53], [0.0, 0.0, 13.53], [-5.9, 5.8, 13.57], [-8.24, 1.94, 13.64], [-9.52, 7.45, 14.76], [-9.52, 4.16, 14.76], [-6.76, 0.29, 15.02], [-6.76, 3.58, 15.02], [-11.0, 5.8, 16.15], [-8.65, 1.94, 16.22], [-8.27, 3.87, 16.26], [-8.27, 0.0, 16.26], [-7.89, 5.8, 16.3], [-5.54, 1.94, 16.37], [-9.78, 7.45, 17.5], [-9.78, 4.16, 17.5], [-7.02, 0.29, 17.76], [-7.02, 3.58, 17.76], [-8.3, 5.8, 18.88], [-10.64, 1.94, 18.95], [0.0, 3.87, 19.0], [0.0, 0.0, 19.0], [-5.9, 5.8, 19.04], [-8.24, 1.94, 19.11], [-9.49, 7.49, 20.2], [-9.48, 4.12, 20.18], [-6.74, 0.29, 20.53], [-6.73, 3.58, 20.53], [-0.03, 5.79, 21.58], [-8.63, 1.93, 21.72], [-8.29, 3.88, 21.72], [-8.28, 7.72, 21.73], [-7.87, 5.8, 21.7], [-5.6, 1.94, 21.91], [-9.82, 7.43, 22.88], [-9.87, 4.14, 22.84], [-7.11, 0.24, 23.34], [-7.16, 3.63, 23.32], [-8.17, 5.79, 24.23], [-10.79, 1.89, 24.25], [0.01, 3.92, 24.47], [-11.04, -0.24, 24.43], [-5.66, 5.84, 24.42], [-8.5, 1.95, 24.59], [-9.47, 7.28, 25.62], [-9.41, 4.25, 25.55], [-10.73, 7.58, 38.86], [-8.83, 2.51, 38.86], [-7.94, 7.62, 37.12], [-9.78, 5.05, 37.4], [-8.83, 2.5, 35.58], [-10.72, 7.59, 35.58], [-9.78, 5.05, 33.89], [-7.94, 7.63, 33.89], [-10.66, 7.58, 32.23], [-8.82, 2.49, 32.21], [-7.94, 7.61, 30.62], [-9.63, 4.97, 30.37], [-8.85, 2.44, 28.47], [-10.67, 7.72, 29.09], [-10.51, 5.75, 26.71], [-7.49, 7.68, 27.27], [-3.38, 2.42, 38.86], [-1.48, 5.09, 38.86], [-0.59, 2.46, 37.12], [-2.43, 7.63, 37.4], [-1.48, 5.08, 35.58], [-3.37, 2.43, 35.58], [-2.43, 7.63, 33.89], [-0.59, 2.47, 33.89], [-3.38, 2.47, 32.26], [-1.46, 5.06, 32.23], [-0.53, 2.48, 30.69], [-2.41, 7.64, 30.69], [-1.51, 5.06, 29.09], [-3.26, 2.53, 29.12], [-2.47, 7.66, 27.43], [-0.79, 2.71, 27.28], [-7.06, 5.0, 38.86], [-5.15, 7.67, 38.86], [-4.27, 5.04, 37.12], [-6.1, 2.47, 37.4], [-5.16, 7.66, 35.58], [-7.04, 5.01, 35.58], [-6.1, 2.47, 33.89], [-4.26, 5.05, 33.89], [-7.06, 5.04, 32.22], [-5.2, 7.67, 32.27], [-4.31, 5.05, 30.75], [-6.23, 2.55, 30.46], [-5.17, 7.68, 29.2], [-7.08, 4.91, 28.37], [-5.18, 2.08, 26.74], [-4.21, 5.1, 27.58]], "largest_force_eV_per_A": 0.067}, "notes_on_the_results": {"warnings": ["LaCrO₃'s bare levels, and so the dipole, are those of its partly filled plane, and may be far from a real surface's. So may the line-up, where the crystals hardly bond.", "The joined cell has rearranged, moving an atom of O in LaCrO₃ by 2.0 Å and an atom of Tm in TmIn₃ by 1.2 Å, and another search could end elsewhere.", "The crystals have begun to react or mix, and the values include that. These atoms have lost at least half of their shortest bonds to their own crystal, and are bonded to the other: 1 O of LaCrO₃ (from Cr to Tm)."]}, "run_times": ["structure search with the learned potential PET-MAD and D3 (188 atoms): 542 s on 16 vCPUs (AMD EPYC).", "r²SCAN+rVV10 potentials and edges of a bulk crystal in our DFT code (20 atoms): 41 s on 16 vCPUs (Intel Xeon).", "HSE06 band edges of a bulk crystal in our DFT code (20 atoms): 23 s on 16 vCPUs (AMD EPYC).", "r²SCAN+rVV10 relaxation of a slab in our DFT code, 10 runs (48 to 188 atoms): 43 to 4,085 s each on 16 vCPUs (AMD EPYC, Intel Xeon).", "r²SCAN+rVV10 single point of a slab in our DFT code, 5 runs (140 to 188 atoms): 115 to 1,196 s each on 60 vCPUs (AMD EPYC, Intel Xeon).", "r²SCAN+rVV10 single point of a slab in our DFT code, 2 runs (48 atoms): 37 to 38 s each on 16 vCPUs (AMD EPYC)."]}